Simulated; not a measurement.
{"film": "amorphous In–Ga–Zn oxide (In:Ga:Zn = 10:1:1)", "defect": "one added O", "series": "Added O atoms in amorphous In–Ga–Zn oxide (In:Ga:Zn = 10:1:1), from site to site", "method": "Plane-wave PAW DFT in our DFT code, at the one k-point (¼, ¼, ¼) and at the film's own fixed lattice. r²SCAN found the structures, with the middle of a smooth cutoff at 330 eV in the searches and then at 540 eV. HSE06, DD-PBE0 and HISS are single points at those structures, at 510 eV. DD-PBE0 has 1/ε∞ = 0.25 of exact exchange, by the film's calculated ε∞, and HISS is a double range-separated hybrid. An even number of electrons was relaxed without spin, and then tested for a lower magnetic state in r²SCAN, but in the hybrids only at a peroxide's saddles with a narrow gap. \"HSE06, relaxed\" is no single point, but has each structure converged again in HSE06. At each charge DFT relaxed starting structures about the site. Where a first round of those gave a form of the wanted sort, with an even number of electrons, a learned potential proposed more. The lowest form of that sort was taken, which needn't be the lowest in the cell. Where hops were searched, it then settled, step by step, into any lower minimum that it reaches with its charge kept, either over less than 0.2 eV or, if that minimum is no hop away, by a way no higher than its lowest hop. The film wasn't annealed about it. At −2 the added O is an oxide ion like the rest, and is taken to be the one that is left over when all O are matched to the perfect film's sites by the least movement. At 0 two O are bonded, as a peroxide. The first starts lay within about 3.5 Å of the chosen O, and were followed wherever they relaxed to. The charge −1, which has one hole within 4.2 Å of the added O, was searched from their forms. A single hole counts as trapped if two atoms have at least 0.45 of its spin in r²SCAN, by Hirshfeld's moments. r²SCAN tends to spread a hole, and to distort the film too little about it. It may find none where a hybrid would, and the hybrids' single points may bind one too weakly. That, or a missed form, would make the correlation energy U too low. So a hole was also relaxed in HSE06 directly, with the metals pushed back from one O near the defect, and the spin set there. It began from r²SCAN's lowest minimum, or from the form with no hole, and r²SCAN's starts may include its result. In \"HSE06, relaxed\", levels and comparisons between sites take the lower of the two forms, unless that hole went over 4.2 Å away. Where it's over 0.1 eV the lower, those comparisons leave out the other methods' values that involve this charge, as a film's means always do. They leave out those values in every method where HSE06's hole didn't stay at the defect, and r²SCAN's lies over 0.2 eV above one that spread or went elsewhere. A hop moves the defect by over 1.5 Å, or changes which anions are bonded to each other. It keeps its charge all the way, and in r²SCAN has a barrier back of at least 0.15 eV. Ways on which the charge leaves for a band weren't aimed at, and don't count. An oxide ion often moves by pushing on the next, so any O within 3 Å of it may make that move. But where the spare's own place moves no more than 1.5 Å, it's called a rearrangement, and isn't ranked among the ion's hops. A peroxide's paths were searched without spin, so a lower one on which its two holes part would be missed. A hop's barrier is r²SCAN's highest saddle over the start, with no zero-point energy or correction for images. Where it has several, those within 0.1 eV of that one were tested too, and some lower ones, as where its prefactor is large. So was every saddle at which a peroxide's bond is over 1.6 Å long, or shared with a third O, as the hybrids raise those. Its rate adds the waiting time over any of them that lengthens the wait by a quarter or more in some method. An untested one may still be the slowest. A rate is along that one way, and counts no time in any minimum but the start. A hop's end may fall further. A single hop may be undone, so these aren't the activation energies of diffusion. Climbing-image nudged elastic bands (NEBs) ran towards the likeliest neighbouring minima. A saddle was sought at each hump, and any that converged was relaxed down both sides, until saddles, or NEBs with no hump, joined the two ends, or a few rounds had run. The lowest hops found are given, with each sort of end in turn. Rates are from harmonic transition-state theory with quantum modes and no thermal expansion, times Skodje and Truhlar's tunnelling factor for a parabolic barrier. A prefactor is one saddle's rate divided by exp(−barrier/kT), so it includes the zero-point energy, which the barrier leaves out. Every method's rate has r²SCAN's prefactor, in which any other mode within 15 cm⁻¹ of zero counts as 15. The modes are the whole cell's, at the lower cutoff. Structures and charges are r²SCAN's. A way that was still unjoined after a few rounds of NEBs was dropped, unless those put it under every joined hop, in which case more were run. In, Ga and Zn count as bonded to O, F or N within 2.65, 2.35 and 2.5 Å, and to Cl within 0.35 more. Two anions are bonded within 2.1 Å, or 2.3 with Cl. A metal's count of O leaves out an added O₂. Its bond to O is broken or made if it passes that length by 0.15 Å on both sides.", "film's_making": "The film is modelled by 7 cubic, periodic and stoichiometric cells of 177 atoms, with no surface and no hydrogen of their own. A learned potential cooled each from a melt, at 30 K/ps from 1,900 to 700 K, at no pressure. Most compositions were cooled more slowly, but those like this one then tend to crystallise. 1 more of this film's cells was dropped for beginning to crystallise. r²SCAN relaxed the cells to zero pressure, though a cube keeps a shear stress of about 1 GPa, and aged them: it put a vacancy (neutral, and +2) or a proton at each O, or a hydride beside each metal atom, relaxed, undid that and relaxed again, and kept any form that was over 0.04 eV lower with no O–O or metal–metal bond. A wider search can still find lower ones. A sputtered or ALD film isn't made so, and its structure may differ.", "known_errors": "At 14 sites of seven such defects in two compositions, r²SCAN's search was repeated with about twice the starts and paths. Two, of F and Cl in an O's place, found lower starts and hadn't ended. Of the others' 14 lowest barriers, eight stayed within 0.05 eV, and six fell, by 3 to 23%, so a lower hop is often missed. Converged again in cells four times as large, in r²SCAN at the lower cutoff, 13 barriers moved by 0.06 eV (root mean square; 4% of their mean), and one of them by about 20%. Another, which moves 26 atoms, didn't converge there. At the same structures, 94 r²SCAN barriers, none of them O₂'s, differed in VASP by 0.05 eV (root mean square; 4% of their mean), and the oxide ion's by 9%. Against the RPA at the same structures, 131 barriers of F, Cl, N₂ and the oxide ion differed by 8% in r²SCAN, 4% in HSE06, 5% in DD-PBE0 and 14% in HISS (root mean squares, over their mean of 1.3 eV). But 31 of a peroxide were on average 5% under the RPA's in r²SCAN, and 28% over it in HSE06, 33% in DD-PBE0 and 55% in HISS. These defects' prefactors weren't tested, and nor was the harmonic approximation.", "lab_check": "We know of no measured barrier or rate that is surely this defect's, so these values are unchecked.", "cell": {"atoms": "In60 Ga6 Zn6 O105", "side_Å": 13.24, "film's_density_g/cm³": 6.57}, "site": "cell 3, site 150, an O that was chosen at random, apart from its cell's others", "charges": [{"charge": "−2", "start": {"it_is": "an oxide ion", "its_anions": [{"atom": "O", "its_metals_(and_how_many_O_each_has)": "Zn at 2.00 Å (5 O), In at 2.08 Å (5 O), In at 2.16 Å (5 O), In at 2.31 Å (6 O)", "Bader_charge_e": -1.26}]}, "other_charges'_lowest_forms,_with_electrons_at_the_conduction_edge": {"0": {"away_Å": 7.0, "over_this_start,_with_that_move_but_no_barrier_eV": {"r²SCAN": 0.78, "HSE06": 0.92, "DD-PBE0": 1.53, "HISS": 1.77, "HSE06, relaxed": 1.0}}, "−1": {"away_Å": 0.3, "over_this_start,_with_that_move_but_no_barrier_eV": {"HSE06, relaxed": 1.26}}}, "search": "22 relaxations at neighbouring places, 17 NEBs and 14 saddles, some of which may be the same", "hops": [{"hop": "the spare oxide ion moves on", "found_by": "the search from cell 3, site 87, which reached this same start", "the_spare's_place_moves,_whichever_O_takes_it,_by_Å": 6.37, "saddles_on_the_way": 2, "film's_change": {"furthest_move": "O by 2.38 Å", "move_over_0.5_Å": "15 O, 2 Zn and 3 In", "bonds_broken": "11 In–O and 4 Zn–O", "bonds_made": "8 In–O and 2 Zn–O"}, "saddle": {"its_unstable_mode_moves_most": "O", "moving_O's_metals": "In at 2.01 Å (5 O), In at 2.04 Å (5 O), In at 2.09 Å (5 O)", "atoms_within_3.5_Å_of_the_moving_O_xyz": "O 0.00 0.00 0.00; In -0.20 -0.61 1.90; In -0.42 1.57 -1.23; In 1.26 -1.24 -1.11; O 0.49 -2.46 0.47; O 1.52 0.60 -2.12; O -2.13 1.68 0.05; O 2.54 0.92 1.04; O -0.20 -2.24 -2.27; O -1.56 0.84 -2.75; O -1.14 1.04 2.92; Zn 2.98 1.20 -0.77; O 1.44 -1.47 2.80", "imaginary_wavenumber_cm⁻¹": 57}, "end": {"it_is": "an oxide ion", "its_anions": [{"atom": "O", "its_metals_(and_how_many_O_each_has)": "Zn at 2.04 Å (4 O), In at 2.14 Å (5 O), In at 2.15 Å (5 O), In at 2.20 Å (5 O)", "Bader_charge_e": -1.27}]}, "end_over_the_start_eV": {"r²SCAN": -0.09, "HSE06": -0.21, "DD-PBE0": -0.2, "HISS": -0.37, "HSE06, relaxed": -0.21}, "barrier_eV": {"r²SCAN": 0.88, "HSE06": 0.66, "DD-PBE0": 0.67, "HISS": 0.37}, "barrier's_range_across_methods": {"eV": 0.51, "percent_of_their_mean": 78}, "zero-point_change_eV": 0.07, "rates": {"100 °C": {"prefactor_THz": 0.32, "log10_of_the_rate_per_second": {"r²SCAN": -0.4, "HSE06": 2.6, "DD-PBE0": 2.5, "HISS": 6.4}, "range_in_decades": 6.8}, "250 °C": {"prefactor_THz": 0.48, "log10_of_the_rate_per_second": {"r²SCAN": 3.2, "HSE06": 5.3, "DD-PBE0": 5.3, "HISS": 8.1}, "range_in_decades": 4.9}, "400 °C": {"prefactor_THz": 0.57, "log10_of_the_rate_per_second": {"r²SCAN": 5.2, "HSE06": 6.8, "DD-PBE0": 6.8, "HISS": 9.0}, "range_in_decades": 3.8}}, "notes": ["At the saddle, relaxing in HSE06 led to another structure, with a move of 0.6 Å, so that has no value.", "Much of the cell rearranges on the way, so its barrier and prefactor may depend strongly on the cell's size."]}, {"hop": "the spare oxide ion moves on", "found_by": "the search from cell 3, site 87, which reached this same start", "the_spare's_place_moves,_whichever_O_takes_it,_by_Å": 3.58, "saddles_on_the_way": 1, "film's_change": {"furthest_move": "O by 1.68 Å", "move_over_0.5_Å": "8 O, 1 Zn and 1 In", "bonds_broken": "3 In–O and 2 Zn–O", "bonds_made": "5 In–O and 1 Zn–O"}, "saddle": {"its_unstable_mode_moves_most": "O", "moving_O's_metals": "Zn at 1.83 Å (4 O), In at 1.97 Å (5 O), In at 2.13 Å (6 O)", "atoms_within_3.5_Å_of_the_moving_O_xyz": "O 0.00 0.00 0.00; Zn -1.06 1.13 -0.97; In -1.01 -0.92 1.42; In 1.97 0.62 -0.52; O 0.95 0.58 -2.41; O 2.41 -1.27 0.45; O -2.93 0.22 -0.30; O -1.38 -2.69 0.06; O -0.76 0.79 2.84; O -0.58 2.98 0.29; O 2.42 1.19 1.58", "imaginary_wavenumber_cm⁻¹": 75}, "end": {"it_is": "an oxide ion", "its_anions": [{"atom": "O", "its_metals_(and_how_many_O_each_has)": "In at 2.07 Å (5 O), In at 2.16 Å (6 O), In at 2.30 Å (6 O)", "Bader_charge_e": -1.28}]}, "end_over_the_start_eV": {"r²SCAN": 1.12, "HSE06": 1.23, "DD-PBE0": 1.23, "HISS": 1.43, "HSE06, relaxed": 1.16}, "barrier_eV": {"r²SCAN": 1.33, "HSE06": 1.34, "DD-PBE0": 1.34, "HISS": 1.41, "HSE06, relaxed": 1.32}, "barrier's_range_across_methods": {"eV": 0.09, "percent_of_their_mean": 7}, "zero-point_change_eV": -0.02, "rates": {"100 °C": {"prefactor_THz": 410.0, "log10_of_the_rate_per_second": {"r²SCAN": -3.4, "HSE06": -3.5, "DD-PBE0": -3.5, "HISS": -4.4, "HSE06, relaxed": -3.2}, "range_in_decades": 1.2}, "250 °C": {"prefactor_THz": 440.0, "log10_of_the_rate_per_second": {"r²SCAN": 1.8, "HSE06": 1.7, "DD-PBE0": 1.7, "HISS": 1.1, "HSE06, relaxed": 1.9}, "range_in_decades": 0.9}, "400 °C": {"prefactor_THz": 460.0, "log10_of_the_rate_per_second": {"r²SCAN": 4.7, "HSE06": 4.6, "DD-PBE0": 4.6, "HISS": 4.1, "HSE06, relaxed": 4.8}, "range_in_decades": 0.7}}, "notes": ["In HISS there is little or no barrier back, so the end wouldn't last."]}, {"hop": "the spare oxide ion moves on", "the_spare's_place_moves,_whichever_O_takes_it,_by_Å": 4.18, "saddles_on_the_way": 1, "film's_change": {"furthest_move": "O by 2.52 Å", "move_over_0.5_Å": "13 O, 3 In and 1 Zn", "bonds_broken": "8 In–O and 2 Zn–O", "bonds_made": "11 In–O and 1 Zn–O"}, "saddle": {"its_unstable_mode_moves_most": "O", "moving_O's_metals": "Zn at 1.84 Å (3 O), In at 2.04 Å (5 O), In at 2.17 Å (5 O)", "atoms_within_3.5_Å_of_the_moving_O_xyz": "O 0.00 0.00 0.00; Zn -1.30 0.46 -1.22; In -0.54 -1.55 1.21; In 2.05 0.22 -0.68; O -0.49 0.13 2.67; O 1.81 -1.61 -1.47; O 2.57 0.34 1.34; In -1.12 2.02 1.88; O -0.40 2.99 0.23; O -2.95 -0.40 -0.83; O -0.85 1.58 -2.64; O 2.11 2.02 -1.59", "imaginary_wavenumber_cm⁻¹": 36}, "end": {"it_is": "an oxide ion", "its_anions": [{"atom": "O", "its_metals_(and_how_many_O_each_has)": "In at 2.08 Å (5 O), In at 2.11 Å (6 O), In at 2.29 Å (5 O), In at 2.31 Å (6 O)", "Bader_charge_e": -1.26}]}, "end_over_the_start_eV": {"r²SCAN": 1.0, "HSE06": 1.09, "DD-PBE0": 1.09, "HISS": 1.26, "HSE06, relaxed": 1.09}, "barrier_eV": {"r²SCAN": 1.46, "HSE06": 1.5, "DD-PBE0": 1.5, "HISS": 1.6}, "barrier's_range_across_methods": {"eV": 0.14, "percent_of_their_mean": 9}, "zero-point_change_eV": -0.01, "rates": {"100 °C": {"prefactor_THz": 110.0, "log10_of_the_rate_per_second": {"r²SCAN": -5.6, "HSE06": -6.2, "DD-PBE0": -6.2, "HISS": -7.5}, "range_in_decades": 1.9}, "250 °C": {"prefactor_THz": 120.0, "log10_of_the_rate_per_second": {"r²SCAN": 0.1, "HSE06": -0.4, "DD-PBE0": -0.4, "HISS": -1.3}, "range_in_decades": 1.3}, "400 °C": {"prefactor_THz": 120.0, "log10_of_the_rate_per_second": {"r²SCAN": 3.2, "HSE06": 2.8, "DD-PBE0": 2.8, "HISS": 2.1}, "range_in_decades": 1.0}}, "notes": ["At the saddle, a run in relaxed HSE06 failed.", "Much of the cell rearranges on the way, so its barrier and prefactor may depend strongly on the cell's size."]}, {"hop": "the spare oxide ion moves on", "the_spare's_place_moves,_whichever_O_takes_it,_by_Å": 2.81, "saddles_on_the_way": 2, "film's_change": {"furthest_move": "O by 2.81 Å", "move_over_0.5_Å": "8 O and 1 In", "bonds_broken": "7 In–O", "bonds_made": "6 In–O and 1 Zn–O"}, "saddle": {"its_unstable_mode_moves_most": "O", "moving_O's_metals": "Zn at 1.87 Å (5 O), In at 2.04 Å (5 O), In at 2.25 Å (7 O)", "atoms_within_3.5_Å_of_the_moving_O_xyz": "O 0.00 0.00 0.00; Zn -0.33 -1.06 -1.50; In -0.30 0.78 1.86; In -0.77 1.82 -1.08; O 0.47 2.38 0.74; O -0.05 0.48 -2.67; O -2.04 -1.93 -0.21; O 0.23 -1.20 2.60; O 1.17 -2.27 -1.33; In -0.17 -2.73 1.21; In 2.83 -1.23 -0.51; O -2.33 0.84 2.00; O 2.94 0.69 -1.31; O -2.78 1.13 -1.78; In 2.44 2.49 -0.16", "imaginary_wavenumber_cm⁻¹": 72}, "end": {"it_is": "an oxide ion", "its_anions": [{"atom": "O", "its_metals_(and_how_many_O_each_has)": "Zn at 1.97 Å (5 O), In at 2.09 Å (6 O), In at 2.30 Å (5 O), In at 2.31 Å (5 O)", "Bader_charge_e": -1.27}]}, "end_over_the_start_eV": {"r²SCAN": 0.93, "HSE06": 0.77, "DD-PBE0": 0.78, "HISS": 0.66, "HSE06, relaxed": 0.76}, "barrier_eV": {"r²SCAN": 1.49, "HSE06": 1.54, "DD-PBE0": 1.55, "HISS": 1.61, "HSE06, relaxed": 1.54}, "barrier's_range_across_methods": {"eV": 0.12, "percent_of_their_mean": 8}, "zero-point_change_eV": -0.02, "other_saddles_that_slow_it": [{"over_r²SCAN's_highest_eV": {"r²SCAN": -0.05, "HSE06": -0.22, "DD-PBE0": -0.22, "HISS": -0.39}, "imaginary_wavenumber_cm⁻¹": 43, "zero-point_change_eV": 0.01, "prefactor_THz": {"100 °C": 18.0, "250 °C": 21.0, "400 °C": 23.0}}], "rates": {"100 °C": {"prefactor_THz": 38.0, "log10_of_the_rate_per_second": {"HSE06": -7.3, "DD-PBE0": -7.3, "HISS": -8.1, "HSE06, relaxed": -7.2}, "range_in_decades": 0.9}, "250 °C": {"prefactor_THz": 38.0, "log10_of_the_rate_per_second": {"HSE06": -1.3, "DD-PBE0": -1.3, "HISS": -1.9, "HSE06, relaxed": -1.3}, "range_in_decades": 0.7}, "400 °C": {"prefactor_THz": 38.0, "log10_of_the_rate_per_second": {"HSE06": 2.0, "DD-PBE0": 2.0, "HISS": 1.5, "HSE06, relaxed": 2.0}, "range_in_decades": 0.5}}, "notes": ["At the saddle, in r²SCAN, the highest filled level lies over the conduction edge or within 0.3 eV of it, so in a larger cell the band may take its electrons.", "Its rates count the other saddle given too, while the barrier and the prefactor beside them are those of r²SCAN's highest alone. A height over it is from single points at both saddles, as the search left them, with spin tested only at a narrow gap. Relaxed HSE06 takes HSE06's."]}], "barriers_of_the_other_hops_that_were_found,_in_r²SCAN_at_the_lower_cutoff_eV": [1.7, 1.85, 1.92, 2.08], "notes": ["In r²SCAN, another charge's lowest form lies under the top of every hop that was found, so it may sooner change its charge. Doing so in place may take more."]}, {"charge": "0", "start": {"it_is": "a peroxide ion", "bonds": ["O–O at 1.476 Å"], "its_anions": [{"atom": "O", "its_metals_(and_how_many_O_each_has)": "Ga at 2.14 Å (5 O), In at 2.25 Å (5 O), In at 2.49 Å (6 O)", "Bader_charge_e": -0.73}, {"atom": "O", "its_metals_(and_how_many_O_each_has)": "In at 2.26 Å (5 O), In at 2.37 Å (6 O), In at 2.52 Å (6 O)", "Bader_charge_e": -0.7}]}, "other_charges'_lowest_forms,_with_electrons_at_the_conduction_edge": {"−1": {"away_Å": 6.7, "over_this_start,_with_that_move_but_no_barrier_eV": {"HSE06, relaxed": 0.26}}, "−2": {"away_Å": 7.0, "over_this_start,_with_that_move_but_no_barrier_eV": {"r²SCAN": -0.78, "HSE06": -0.92, "DD-PBE0": -1.53, "HISS": -1.77, "HSE06, relaxed": -1.0}}}, "search": "36 relaxations at neighbouring places, 17 NEBs and 21 saddles, some of which may be the same", "hops": [{"hop": "the O–O bond passes to another pair of O", "saddles_on_the_way": 2, "film's_change": {"furthest_move": "O by 2.20 Å", "move_over_0.5_Å": "6 O, 1 Ga and 1 In", "bonds_broken": "6 In–O, 1 Ga–O and 1 Zn–O", "bonds_made": "9 In–O"}, "saddle": {"its_unstable_mode_moves_most": "O", "bonds": ["O–O at 1.970 Å", "O–O at 1.870 Å"], "its_anions": [{"atom": "O", "its_metals_(and_how_many_O_each_has)": "Ga at 1.90 Å (4 O), In at 2.34 Å (6 O), In at 2.42 Å (6 O)", "Bader_charge_e": -1.1}, {"atom": "O", "its_metals_(and_how_many_O_each_has)": "Zn at 2.04 Å (5 O), In at 2.11 Å (5 O), In at 2.15 Å (5 O)", "Bader_charge_e": -0.98}, {"atom": "O", "its_metals_(and_how_many_O_each_has)": "In at 2.16 Å (5 O), In at 2.24 Å (6 O), In at 2.33 Å (6 O)", "Bader_charge_e": -0.7}], "moving_O's_metals": "In at 2.16 Å (5 O), In at 2.24 Å (6 O), In at 2.33 Å (6 O)", "atoms_within_3.5_Å_of_the_moving_O_xyz": "O 0.00 0.00 0.00; O 0.39 -1.59 -0.90; O -0.53 1.77 0.68; In -1.64 -0.91 -1.07; In 1.49 1.54 -0.65; In 0.90 -0.03 2.15; O 2.32 1.10 1.16; O -1.17 -0.58 2.59; O 0.84 1.18 -2.59; O -2.74 -1.59 0.54; In 0.86 -3.10 0.50; O 1.55 -1.98 2.10; Ga -2.13 2.50 -0.03; Zn 0.52 -1.70 -2.93", "imaginary_wavenumber_cm⁻¹": 283}, "end": {"it_is": "a peroxide ion", "bonds": ["O–O at 1.482 Å"], "its_anions": [{"atom": "O", "its_metals_(and_how_many_O_each_has)": "Zn at 2.05 Å (4 O), In at 2.12 Å (5 O)", "Bader_charge_e": -0.7}, {"atom": "O", "its_metals_(and_how_many_O_each_has)": "In at 2.12 Å (5 O), In at 2.37 Å (6 O), In at 2.45 Å (6 O)", "Bader_charge_e": -0.71}]}, "end_over_the_start_eV": {"r²SCAN": 1.12, "HSE06": 1.2, "DD-PBE0": 1.2, "HISS": 1.25, "HSE06, relaxed": 1.21}, "barrier_eV": {"r²SCAN": 1.61, "HSE06": 2.08, "DD-PBE0": 2.1, "HISS": 2.45, "HSE06, relaxed": 2.08}, "barrier's_range_across_methods": {"eV": 0.83, "percent_of_their_mean": 40}, "zero-point_change_eV": -0.03, "rates": {"100 °C": {"prefactor_THz": 18.0, "log10_of_the_rate_per_second": {"r²SCAN": -8.5, "HSE06": -14.9, "DD-PBE0": -15.1, "HISS": -19.8, "HSE06, relaxed": -14.9}, "range_in_decades": 11.3}, "250 °C": {"prefactor_THz": 15.0, "log10_of_the_rate_per_second": {"r²SCAN": -2.4, "HSE06": -6.9, "DD-PBE0": -7.0, "HISS": -10.4, "HSE06, relaxed": -6.9}, "range_in_decades": 8.0}, "400 °C": {"prefactor_THz": 15.0, "log10_of_the_rate_per_second": {"r²SCAN": 1.1, "HSE06": -2.4, "DD-PBE0": -2.5, "HISS": -5.2, "HSE06, relaxed": -2.4}, "range_in_decades": 6.2}}}], "barriers_of_the_other_hops_that_were_found,_in_r²SCAN_at_the_lower_cutoff_eV": [1.65, 1.67, 1.87, 1.94, 2.0, 2.01, 2.6], "notes": ["In r²SCAN, HSE06, DD-PBE0, HISS and relaxed HSE06, another charge's lowest form lies under the top of every hop that was found, so it may sooner change its charge in a film that has free electrons. Doing so in place may take more."]}], "note_on_the_runs": "A run of rough relaxations has up to four, with the time of all and the steps of the longest.", "run_times": ["rough r²SCAN relaxations of a search, in our DFT code, 21 runs (178 atoms): 430 to 2,452 s each on 4 vCPUs (AMD EPYC, Intel Xeon).", "rough r²SCAN bands, with their saddles and descents, in our DFT code, 56 runs (178 atoms): 254 to 5,393 s each on 4 vCPUs (AMD EPYC, Intel Xeon).", "r²SCAN saddle search and single point, in our DFT code, 5 runs (178 atoms): 401 to 995 s each on 8 vCPUs (Intel Xeon).", "single points in HSE06, DD-PBE0, HISS, with the search for lower states, in our DFT code, 10 runs (178 atoms): 40 to 70 s each on one H100.", "r²SCAN relaxation and single point, in our DFT code, 5 runs (178 atoms): 281 to 531 s each on 8 vCPUs (Intel Xeon).", "HSE06 relaxation and single point, in our DFT code, 5 runs (178 atoms): 24 to 39 s each on one H100.", "the whole cell's rough r²SCAN force constants, by finite differences, in our DFT code, 9 runs (178 atoms): 230 to 305 s each on one H100.", "HSE06 saddle search and single point, in our DFT code, 4 runs (178 atoms): 32 to 50 s each on one H100.", "single points in r²SCAN, HSE06, DD-PBE0, HISS, with the search for lower states, in our DFT code, 2 runs (178 atoms): 46 to 57 s each on one H100."]}